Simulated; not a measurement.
{"series": "Adsorption of OHx on hydroxylated monoclinic ZrO₂(-111), with 2.3 terminal OH, 2.3 bridging OH and 2.3 H₂O per nm²", "what_changes": "the number of H", "about": "These values are gathered from the members' own records, and the series may have further members that aren't given here. A pair of members is compared in the methods that have both. The methods disagree on it if two put it in opposite orders, each by more than any stated margin, and it's otherwise too close to tell if one is within that margin. Signs are counted likewise. A percentage is null where the mean size is within the margin. Agreement between methods doesn't show that they're right.", "quantities": [{"quantity": "adsorption energy, in eV", "methods_and_checks": ["Plane-wave PAW DFT, with one adsorbate in a periodic slab's cell. A learned potential proposed the poses, r²SCAN+rVV10 relaxed the best, and the other functionals took its lowest structure, which they relaxed again on metals and left as it was elsewhere, so another form may be lower in them. Each value is for the lowest structure found in which the adsorbate stays whole, counted from the clean slab and the free adsorbate, and is negative for binding. A member that reacted in every start, or in effect in its lowest structure, is missing. Reactions weren't searched for and no barrier was calculated, so a member with no remark on a lower product may be only metastable too. Members can also differ in their cell, as each one's coverage shows, and unlike surfaces in their slab's thickness and in how fully they're ended."], "members": [{"member": "O", "note": "0.8 per nm²; O bonded to the surface's Zr at 2.14 Å, reaching below the outermost atoms; its class is unchecked against measurements", "r²SCAN+rVV10": -2.6, "rev-vdW-DF2": -2.87, "RPBE-D3": -2.36, "HSE06-D3": -2.42, "ωB97M-V": -2.45}, {"member": "OH", "note": "0.8 per nm²; O bonded to the surface's Zr at 2.08 Å, hydrogen-bonded; its class is unchecked against measurements", "r²SCAN+rVV10": -1.37, "rev-vdW-DF2": -1.46, "RPBE-D3": -1.17, "HSE06-D3": -1.15, "ωB97M-V": -1.04}, {"member": "H2O", "note": "0.8 per nm²; O bonded to the surface's Zr at 2.31 Å, hydrogen-bonded; its class is unchecked against measurements", "r²SCAN+rVV10": -1.06, "rev-vdW-DF2": -0.91, "RPBE-D3": -0.77, "HSE06-D3": -1.01, "ωB97M-V": -1.02}], "agreement": {"margin": 0.05, "all methods": {"on_each_member's_sign": {"agree": 3, "disagree": 0}, "on_each_pair's_order": {"agree": 2, "disagree": 0, "too_close_to_tell": 1}}, "rev-vdW-DF2 against r²SCAN+rVV10": {"on_each_member's_sign": {"agree": 3, "disagree": 0}, "on_each_pair's_order": {"agree": 3, "disagree": 0}, "mean_difference": -0.07, "mean_absolute_difference_as_percent_of_the_mean_size": 10.1, "mean_absolute_difference_in_changes_between_members_as_percent_of_their_mean_size": 27.3}, "RPBE-D3 against r²SCAN+rVV10": {"on_each_member's_sign": {"agree": 3, "disagree": 0}, "on_each_pair's_order": {"agree": 3, "disagree": 0}, "mean_difference": 0.243, "mean_absolute_difference_as_percent_of_the_mean_size": 14.5, "mean_absolute_difference_in_changes_between_members_as_percent_of_their_mean_size": 5.8}, "HSE06-D3 against r²SCAN+rVV10": {"on_each_member's_sign": {"agree": 3, "disagree": 0}, "on_each_pair's_order": {"agree": 3, "disagree": 0}, "mean_difference": 0.15, "mean_absolute_difference_as_percent_of_the_mean_size": 8.9, "mean_absolute_difference_in_changes_between_members_as_percent_of_their_mean_size": 11.0}, "ωB97M-V against r²SCAN+rVV10": {"on_each_member's_sign": {"agree": 3, "disagree": 0}, "on_each_pair's_order": {"agree": 2, "disagree": 0, "too_close_to_tell": 1}, "mean_difference": 0.173, "mean_absolute_difference_as_percent_of_the_mean_size": 10.3, "mean_absolute_difference_in_changes_between_members_as_percent_of_their_mean_size": 18.8}}}]}